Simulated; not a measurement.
{"series": "The perfect 60° dislocation, in its lowest form found, in diamond-cubic and zinc-blende crystals", "what_changes": "the host", "about": "These values are gathered from the members' own records, and the series may have further members that aren't given here. A pair of members is compared in the methods that have both. The methods disagree on it if two put it in opposite orders, each by more than any stated margin, and it's otherwise too close to tell if one is within that margin. Signs are counted likewise. A percentage is null where the mean size is within the margin. Agreement between methods doesn't show that they're right.", "quantities": [{"quantity": "the excess energy in that array, in eV for each Å of line", "methods_and_checks": ["Plane-wave PAW DFT, on periodic arrays of dislocations 1 to 4 nm apart. r²SCAN relaxed the structures, and the other methods are single points. This kind of calculation missed its check against measurements. Only 4 of 11 HSE06 level depths were within a factor of 1.5 (median error 61%), and those of partials in CdTe, ZnSe and GaN, which charge each other in these cells, were 680–850% too deep. r²SCAN matched 9 of 11 imaged forms, no better than guessing, missing AlN's edge and GaN's mixed core. Two spacings in CdTe were 1% and 11% too wide. Energies and bond lengths are unchecked."], "members": [{"member": "diamond", "r²SCAN": 3.746, "HSE06": 3.812, "dielectric-dependent r²SCAN hybrid": 3.875}, {"member": "c-BN", "r²SCAN": 3.62, "HSE06": 3.661, "dielectric-dependent r²SCAN hybrid": 3.74}, {"member": "3C-SiC", "r²SCAN": 2.444, "HSE06": 2.442, "dielectric-dependent r²SCAN hybrid": 2.514}, {"member": "BP", "note": "In r²SCAN this cell has little or no gap, so its energy and structure may depend on the few k-points along the line, and a hybrid's gap or moments there can be false. The DFT code warned of gap_may_close in the dielectric-dependent r²SCAN hybrid. The DFT code warned of unstable_filling in HSE06.", "r²SCAN": 2.073, "HSE06": 2.11, "dielectric-dependent r²SCAN hybrid": 2.132}, {"member": "BAs", "note": "In r²SCAN this cell has little or no gap, so its energy and structure may depend on the few k-points along the line, and a hybrid's gap or moments there can be false. The DFT code warned of unstable_filling in the dielectric-dependent r²SCAN hybrid.", "r²SCAN": 1.764, "HSE06": 1.812, "dielectric-dependent r²SCAN hybrid": 1.823}, {"member": "ZnS", "note": "A core is split or spread over 9 Å, so its parts lie nearer to the other dislocation than its middle does, and its energy depends on this cell more than a compact one's. ", "r²SCAN": 0.953, "HSE06": 0.944, "dielectric-dependent r²SCAN hybrid": 0.982}, {"member": "Si", "r²SCAN": 1.094, "HSE06": 1.093, "dielectric-dependent r²SCAN hybrid": 1.118}, {"member": "GaP", "r²SCAN": 1.095, "HSE06": 1.094, "dielectric-dependent r²SCAN hybrid": 1.127}, {"member": "AlP", "r²SCAN": 1.146, "HSE06": 1.127, "dielectric-dependent r²SCAN hybrid": 1.172}, {"member": "ZnSe", "note": "In r²SCAN this cell has little or no gap, so its energy and structure may depend on the few k-points along the line, and a hybrid's gap or moments there can be false. A core is split or spread over 16 Å, so its parts lie nearer to the other dislocation than its middle does, and its energy depends on this cell more than a compact one's. ", "r²SCAN": 0.765, "HSE06": 0.796, "dielectric-dependent r²SCAN hybrid": 0.82}, {"member": "GaAs", "r²SCAN": 0.955, "HSE06": 0.959, "dielectric-dependent r²SCAN hybrid": 0.985}, {"member": "Ge", "note": "In r²SCAN this cell has little or no gap, so its energy and structure may depend on the few k-points along the line, and a hybrid's gap or moments there can be false. The DFT code warned of gap_may_close in the dielectric-dependent r²SCAN hybrid.", "r²SCAN": 0.929, "HSE06": 0.944, "dielectric-dependent r²SCAN hybrid": 0.958}, {"member": "AlAs", "r²SCAN": 1.042, "HSE06": 1.023, "dielectric-dependent r²SCAN hybrid": 1.069}, {"member": "InP", "r²SCAN": 0.818, "HSE06": 0.841, "dielectric-dependent r²SCAN hybrid": 0.848}, {"member": "InAs", "note": "In r²SCAN this cell has little or no gap, so its energy and structure may depend on the few k-points along the line, and a hybrid's gap or moments there can be false.", "r²SCAN": 0.726, "HSE06": 0.747, "LAK": 0.768}, {"member": "ZnTe", "note": "A core is split or spread over 8 Å, so its parts lie nearer to the other dislocation than its middle does, and its energy depends on this cell more than a compact one's. ", "r²SCAN": 0.705, "HSE06": 0.688, "dielectric-dependent r²SCAN hybrid": 0.72}, {"member": "GaSb", "r²SCAN": 0.763, "HSE06": 0.775, "dielectric-dependent r²SCAN hybrid": 0.786}, {"member": "AlSb", "r²SCAN": 0.821, "HSE06": 0.819, "dielectric-dependent r²SCAN hybrid": 0.844}, {"member": "CdTe", "note": "A core is split or spread over 10 Å, so its parts lie nearer to the other dislocation than its middle does, and its energy depends on this cell more than a compact one's. ", "r²SCAN": 0.537, "HSE06": 0.561, "dielectric-dependent r²SCAN hybrid": 0.563}], "agreement": {"margin": 0.005, "all methods": {"on_each_member's_sign": {"agree": 19, "disagree": 0}, "on_each_pair's_order": {"agree": 166, "disagree": 0, "too_close_to_tell": 5}}, "HSE06 against r²SCAN": {"on_each_member's_sign": {"agree": 19, "disagree": 0}, "on_each_pair's_order": {"agree": 166, "disagree": 0, "too_close_to_tell": 5}, "mean_difference": 0.0133, "mean_absolute_difference_as_percent_of_the_mean_size": 1.5, "mean_absolute_difference_in_changes_between_members_as_percent_of_their_mean_size": 3.0}, "dielectric-dependent r²SCAN hybrid against r²SCAN": {"on_each_member's_sign": {"agree": 18, "disagree": 0}, "on_each_pair's_order": {"agree": 149, "disagree": 0, "too_close_to_tell": 4}, "mean_difference": 0.0448, "mean_absolute_difference_as_percent_of_the_mean_size": 3.2, "mean_absolute_difference_in_changes_between_members_as_percent_of_their_mean_size": 3.4}}}, {"quantity": "how far the array's Kohn–Sham gap lies below the crystal's, in eV", "methods_and_checks": ["Plane-wave PAW DFT, on periodic arrays of dislocations 1 to 4 nm apart. r²SCAN relaxed the structures, and the other methods are single points. This kind of calculation missed its check against measurements. Only 4 of 11 HSE06 level depths were within a factor of 1.5 (median error 61%), and those of partials in CdTe, ZnSe and GaN, which charge each other in these cells, were 680–850% too deep. r²SCAN matched 9 of 11 imaged forms, no better than guessing, missing AlN's edge and GaN's mixed core. Two spacings in CdTe were 1% and 11% too wide. Energies and bond lengths are unchecked."], "members": [{"member": "diamond", "r²SCAN": 1.05, "HSE06": 1.03, "dielectric-dependent r²SCAN hybrid": 1.04}, {"member": "c-BN", "r²SCAN": 4.3, "HSE06": 4.24, "dielectric-dependent r²SCAN hybrid": 4.23}, {"member": "3C-SiC", "r²SCAN": 1.09, "HSE06": 1.18, "dielectric-dependent r²SCAN hybrid": 1.2}, {"member": "BP", "note": "In r²SCAN this cell has little or no gap, so its energy and structure may depend on the few k-points along the line, and a hybrid's gap or moments there can be false. The DFT code warned of gap_may_close in the dielectric-dependent r²SCAN hybrid. The DFT code warned of unstable_filling in HSE06.", "r²SCAN": 1.42, "HSE06": 1.96, "dielectric-dependent r²SCAN hybrid": 1.8}, {"member": "BAs", "note": "In r²SCAN this cell has little or no gap, so its energy and structure may depend on the few k-points along the line, and a hybrid's gap or moments there can be false. The DFT code warned of unstable_filling in the dielectric-dependent r²SCAN hybrid.", "r²SCAN": 1.4, "HSE06": 1.84, "dielectric-dependent r²SCAN hybrid": 1.9}, {"member": "ZnS", "note": "A core is split or spread over 9 Å, so its parts lie nearer to the other dislocation than its middle does, and its energy depends on this cell more than a compact one's. ", "r²SCAN": 1.19, "HSE06": 1.25, "dielectric-dependent r²SCAN hybrid": 1.29}, {"member": "Si", "r²SCAN": 0.64, "HSE06": 0.66, "dielectric-dependent r²SCAN hybrid": 0.66}, {"member": "GaP", "r²SCAN": 0.96, "HSE06": 1.0, "dielectric-dependent r²SCAN hybrid": 1.02}, {"member": "AlP", "r²SCAN": 1.11, "HSE06": 1.09, "dielectric-dependent r²SCAN hybrid": 1.13}, {"member": "ZnSe", "note": "In r²SCAN this cell has little or no gap, so its energy and structure may depend on the few k-points along the line, and a hybrid's gap or moments there can be false. A core is split or spread over 16 Å, so its parts lie nearer to the other dislocation than its middle does, and its energy depends on this cell more than a compact one's. ", "r²SCAN": 1.88, "HSE06": 2.34, "dielectric-dependent r²SCAN hybrid": 2.54}, {"member": "GaAs", "r²SCAN": 0.39, "HSE06": 0.45, "dielectric-dependent r²SCAN hybrid": 0.45}, {"member": "Ge", "note": "In r²SCAN this cell has little or no gap, so its energy and structure may depend on the few k-points along the line, and a hybrid's gap or moments there can be false. The DFT code warned of gap_may_close in the dielectric-dependent r²SCAN hybrid.", "r²SCAN": 0.27, "HSE06": 0.62, "dielectric-dependent r²SCAN hybrid": 0.52}, {"member": "AlAs", "r²SCAN": 0.86, "HSE06": 0.86, "dielectric-dependent r²SCAN hybrid": 0.91}, {"member": "InP", "r²SCAN": 0.36, "HSE06": 0.39, "dielectric-dependent r²SCAN hybrid": 0.41}, {"member": "InAs", "note": "In r²SCAN this cell has little or no gap, so its energy and structure may depend on the few k-points along the line, and a hybrid's gap or moments there can be false.", "r²SCAN": 0.04, "HSE06": 0.14, "LAK": 0.12}, {"member": "ZnTe", "note": "A core is split or spread over 8 Å, so its parts lie nearer to the other dislocation than its middle does, and its energy depends on this cell more than a compact one's. ", "r²SCAN": 0.75, "HSE06": 0.78, "dielectric-dependent r²SCAN hybrid": 0.82}, {"member": "GaSb", "r²SCAN": 0.26, "HSE06": 0.38, "dielectric-dependent r²SCAN hybrid": 0.34}, {"member": "AlSb", "r²SCAN": 0.81, "HSE06": 0.81, "dielectric-dependent r²SCAN hybrid": 0.82}, {"member": "CdTe", "note": "A core is split or spread over 10 Å, so its parts lie nearer to the other dislocation than its middle does, and its energy depends on this cell more than a compact one's. ", "r²SCAN": 0.66, "HSE06": 0.7, "dielectric-dependent r²SCAN hybrid": 0.73}], "agreement": {"margin": 0.03, "all methods": {"on_each_member's_sign": {"agree": 19, "disagree": 0}, "on_each_pair's_order": {"agree": 161, "disagree": 3, "too_close_to_tell": 7}}, "HSE06 against r²SCAN": {"on_each_member's_sign": {"agree": 19, "disagree": 0}, "on_each_pair's_order": {"agree": 161, "disagree": 2, "too_close_to_tell": 8}, "mean_difference": 0.12, "mean_absolute_difference_as_percent_of_the_mean_size": 12.8, "mean_absolute_difference_in_changes_between_members_as_percent_of_their_mean_size": 21.4}, "dielectric-dependent r²SCAN hybrid against r²SCAN": {"on_each_member's_sign": {"agree": 18, "disagree": 0}, "on_each_pair's_order": {"agree": 144, "disagree": 2, "too_close_to_tell": 7}, "mean_difference": 0.134, "mean_absolute_difference_as_percent_of_the_mean_size": 13.2, "mean_absolute_difference_in_changes_between_members_as_percent_of_their_mean_size": 22.4}}}]}